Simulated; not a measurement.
{"film": "amorphous In–Ga oxide (In:Ga = 1:2)", "defect": "a doubly ionised oxygen vacancy", "series": "Oxygen vacancies in whole cells of amorphous In–Ga–Zn oxides, from film to film", "method": "Plane-wave PAW DFT in our DFT code, at the one k-point (¼, ¼, ¼) and at the film's own fixed lattice. r²SCAN found the structures, with the middle of a smooth cutoff at 330 eV in the searches and then at 540 eV. HSE06, DD-PBE0 and HISS are single points at those structures, at 510 eV. DD-PBE0 has 1/ε∞ = 0.284 of exact exchange, by the film's calculated ε∞, and HISS is a double range-separated hybrid. An even number of electrons was relaxed without spin, and then tested for a lower magnetic state in r²SCAN, but not in the hybrids. \"HSE06, relaxed\" has each structure converged again in HSE06. The search alone was at the k-point (½, ½, ½). A site is named by the metals about its O in the perfect film. A vacancy's site is the O's place that is left over when all O are matched to those by the least movement. The vacancy was relaxed at every O, and again with each near O halfway into it. Further starts came from a learned potential, which relaxed nine hard shakes at every O, and annealed the 16 lowest sites for 16 ps at up to 900 K. The neutral vacancy was relaxed at every O and about the lowest ionised forms, with metals drawn together, but had no anneal of its own, which may raise the level. A neutral form counts only if it keeps its electrons, though one that gives them to the conduction band may lie lower. A minimum or a hop wasn't kept if its atoms that move over 0.5 Å (16 or more, for a neutral form) form a chain across the cell, and so join their own images. A glass can relax for good when it's disturbed. So at low or limiting minima the defect was undone and the film relaxed, and any gain of over 0.05 eV was added back there, and at each minimum that is nearer to that film than to the first. That test can miss a gain, so a low site may still owe some of its depth to one. It can also find a gain that a form hadn't taken, which puts that form too high. A vacancy's O was put back in its own place and in other holes, 24 of them for the lowest sites. Hops between those minima were then tried in rounds, the likeliest to carry the flow first, by nudged elastic bands, and each saddle was converged and relaxed down both sides. It gets the lesser of their gains, and lies no lower than either. A converged elastic band also joins its own ends, at its top, and a low one that failed to was run longer, with twice the images. A band can step over a narrow saddle or a gain, or pass through a minimum or a hop that spans the cell, and so may join its ends too low. A minimum's chain across the cell was counted from the first film. But once the search had ended, up to two refused minima of charge +2 were tested further, if they lay over 0.05 eV under the lowest and had no chain as counted from a film that had relaxed for good. Each was kept if it stayed that low after more tests for a gain, and also after allowing for its change against plain vacancies in a cell four times as large. A gain that those tests found was also added back at any kept minimum that is nearer to its film than to every earlier one. The long-range barrier is the top of the lowest way that was found from a site to its own periodic image, over the cell's lowest site, without the zero-point energy. The diffusivity D is that of one defect in equilibrium on the whole periodic network, as the mean of three axes. The search aims at the lowest way in any direction, so D is often that of one channel, which repeats from cell to cell. Rates are from harmonic transition-state theory with quantum modes and no thermal expansion, times Skodje and Truhlar's tunnelling factor for a parabolic barrier. A prefactor is one saddle's rate divided by exp(−barrier/kT), so it includes the zero-point energy, which the barrier leaves out. Every method's rate has r²SCAN's prefactor, in which any other mode within 15 cm⁻¹ of zero counts as 15. The modes are the whole cell's, at the search's settings. A site's share of the time includes its vibrations' free energy, and a rate from the lowest site counts only for that site's share. Only the sites and saddles that matter most were converged at 540 eV, and have their own hybrids and modes. The rest keep the search's energies, moved as those moved on average, though a hybrid can reorder them by a few tenths of an eV. A linear fit of ours, of the hybrids' energies to interatomic distances, then picked any further minima of charge +2 that a hybrid might put under the lowest, and up to three of those were converged too. One was passed over if it lay in another relaxed film, or if its own or a neighbour's undoing showed a gain in r²SCAN, or by that fit one of over half its depth in a hybrid. No value is the fit's. It also picked saddles to converge, where their assumed heights made a hybrid's way across seem too low or too high. A step's free energy is never taken as lower than that of either end. Where unconverged minima more than halved D in that way, the weightiest were converged too. A missed hop would make D too low, and a missed deeper site too high. A real film also has rarer and deeper sites than one cell, and other defects that trap, so fewer defects should move more slowly there. A formation energy has the Fermi level at the same method's conduction edge, with the atoms at rest, counts O from ½O₂ and H from ½H₂, and has Kumagai and Oba's correction for a charge's images, as the mean over the cell's converged structures at that charge. The level is the Fermi level at which the lowest forms that were found at the two charges tie, wherever they lie in the cell. It's counted from that edge, so one in the gap is negative. D is the vacancy's, as the net flow of O that it carries, and not a tracer's. D at the edge is for the Fermi level at the conduction edge, if the ionised vacancy freely becomes the cell's lowest neutral one, which is assumed not to move. That one's hops would raise it, and a lower neutral form would lower it. It leaves out the charge +1, and the change in vibrations between those two. In, Ga and Zn count as bonded to O within 2.65, 2.35 and 2.5 Å, and to H within 2.45, 2.2 and 2.25. A bond to O is broken or made if it passes that by 0.15 Å on both sides.", "film's_making": "The film is modelled by 8 cubic, periodic and stoichiometric cells of 180 atoms, with no surface and no hydrogen of their own. A learned potential cooled each from a melt, at 10 K/ps from 1,900 to 700 K, at no pressure. r²SCAN relaxed the cells to zero pressure, though a cube keeps a shear stress of about 1 GPa, and aged them: it put a vacancy (neutral, and +2) or a proton at each O, or a hydride beside each metal atom, relaxed, undid that and relaxed again, and kept any form that was over 0.04 eV lower with no O–O or metal–metal bond. A wider search can still find lower ones. A sputtered or ALD film isn't made so, and its structure may differ.", "known_errors": "An ionised vacancy's change fills much of so small a cell, so one cell's figures are rough. In six cells of different compositions, r²SCAN's search went on with more starts at every O, about 65% more hops and a longer anneal at 1,000 K. That found a lower way across in three, by 0.10 to 0.32 eV, and moved the barrier by 0.13 eV (root mean square; 9%) and D at 300 °C by 0.9 of a decade. In 12 cells the lowest site and the two weightiest saddles were converged again in a cell eight times as large, in r²SCAN at the lower cutoff and with no new search. The heights of 19 saddles moved by 0.27 eV (root mean square; 19% of the mean barrier), and by up to 0.8, while 5 didn't converge. None of those cells was of lowered density. A minimum that is nearer to several relaxed films than to the first takes the greatest of their gains, which may be too much. At the search's own sites every method takes r²SCAN's gain, which the lowest has in about a third of the cells. Some of a site's depth in a hybrid may be a gain of the film's that r²SCAN lacks. The remaining tests were of single hops in such films. At the full cutoff and with opposite finite differences, 12 hops' r²SCAN prefactors moved by 0.08 of a decade (root mean square; 20%), but the harmonic approximation itself wasn't tested. At the same structures, 31 r²SCAN barriers differed in VASP by 0.05 eV (root mean square; 6%). Against the RPA at the same structures, 36 barriers of defects with H were on average 12% lower in r²SCAN, and 7 to 8% in HSE06 and DD-PBE0, while HISS's scattered by 12%. For 24 of bare vacancies, the root mean square difference was 5% in HSE06 and DD-PBE0, 10% in r²SCAN and 14% in HISS.", "lab_check": "We found no measured barrier or rate that is known to be this defect's, so these values are unchecked. Models of films' anneals and transistors' drift that were built on like calculations have missed their tests against measurements.", "cell": {"name": "cell 2", "atoms": "In24 Ga48 O108", "side_Å": 13.1, "film's_density_g/cm³": 5.82, "defects_per_cm³": "4e+20"}, "search": "830 relaxations and 629 tried hops gave 542 minima and 350 saddles that were kept. Of those, 7 sites and 12 tops were converged at 540 eV and kept, which in r²SCAN at 300 °C have 98% of the defect's time and 87% of the resistance. The main ones are given.", "lowest_sites": [{"site": "O 79 (In2Ga)", "film's_change": {"furthest_move": "O by 1.77 Å", "move_over_0.5_Å": "10 O, 5 In and 2 Ga", "bonds_broken": "10 In–O and 4 Ga–O", "bonds_made": "7 In–O and 2 Ga–O"}, "over_the_lowest_eV": {"r²SCAN": 0.0, "HSE06": 0.0, "DD-PBE0": 0.0, "HISS": 0.0, "HSE06, relaxed": 0.0}, "share_of_the_defect's_time_in_r²SCAN": {"100 °C": "98%", "400 °C": "69%"}, "notes": ["Here or in a minimum beside it the film itself has relaxed for good, for which 0.15 eV, from the search, was added to every method's energy."]}, {"site": "O 79 (In2Ga)", "film's_change": {"furthest_move": "O by 1.77 Å", "move_over_0.5_Å": "11 O, 6 In and 3 Ga", "bonds_broken": "10 In–O and 5 Ga–O", "bonds_made": "8 In–O and 5 Ga–O"}, "over_the_lowest_eV": {"r²SCAN": 0.14, "HSE06": 0.1, "DD-PBE0": 0.1, "HISS": 0.06, "HSE06, relaxed": 0.16}, "share_of_the_defect's_time_in_r²SCAN": {"100 °C": "0%", "400 °C": "2%"}, "notes": ["Here or in a minimum beside it the film itself has relaxed for good, for which 0.15 eV, from the search, was added to every method's energy."]}], "lowest_way_across_in_r²SCAN": {"steps": 25, "sites": "O 76 (Ga3), O 143 (InGa2), O 85 (In2Ga), O 160 (InGa2), O 98 (Ga3), O 160 (InGa2), O 104 (In2Ga), O 110 (In2Ga2), O 103 (InGa2), O 169 (InGa2), O 140 (Ga3), O 113 (Ga3), O 76 (Ga3)"}, "limiting_steps": [{"step": "O moves into the vacancy", "top": "a saddle", "sites": ["Ga3", "InGa2"], "O_moves_Å": 1.76, "film's_change": {"furthest_move": "O by 1.76 Å", "move_over_0.5_Å": "1 O and 1 Ga", "bonds_broken": "1 In–O", "bonds_made": "1 Ga–O"}, "moving_O's_metals": "Ga at 1.77 Å (4 O), Ga at 1.79 Å (5 O)", "atoms_within_3.5_Å_of_the_moving_O_xyz": "O 0.00 0.00 0.00; Ga -0.52 0.54 1.60; Ga 1.28 0.01 -1.26; O 0.19 1.40 -2.19; O -2.33 0.73 1.27; O 0.48 -0.52 2.79; O 2.45 -1.53 -0.48; O 0.06 -2.60 -1.38; Ga -1.51 -2.57 -0.41; O 2.90 1.01 -0.75; Ga -0.61 2.80 -1.36; O 0.37 2.03 2.44; O -0.18 -3.03 1.26; In 2.21 2.63 0.39", "imaginary_wavenumber_cm⁻¹": 77, "over_the_lowest_site_eV": {"r²SCAN": 1.35, "HSE06": 1.44, "DD-PBE0": 1.43, "HSE06, relaxed": 1.49}, "prefactor_from_r²SCAN's_lowest_site_THz": {"100 °C": 2.3, "200 °C": 2.5, "300 °C": 2.6, "400 °C": 2.7}, "share_of_the_network's_resistance_in_r²SCAN": {"100 °C": "46%", "400 °C": "20%"}}, {"step": "O moves into the vacancy", "top": "a saddle", "sites": ["In2Ga", "In3Ga"], "O_moves_Å": 1.77, "film's_change": {"furthest_move": "O by 1.77 Å", "move_over_0.5_Å": "3 O and 3 In", "bonds_broken": "4 In–O and 1 Ga–O", "bonds_made": "3 In–O and 1 Ga–O"}, "moving_O's_metals": "In at 2.02 Å (5 O), In at 2.06 Å (5 O)", "atoms_within_3.5_Å_of_the_moving_O_xyz": "O 0.00 0.00 0.00; In -1.51 -1.10 0.76; In 0.11 -0.08 -2.06; Ga 1.09 -2.37 0.25; O 0.27 -1.77 1.96; O 1.03 -2.12 -1.57; In 1.31 2.13 1.43; O 2.77 0.98 0.41; O 1.64 1.38 -2.23; O -0.94 1.96 -2.20; O -3.02 -0.75 -0.65; O -0.08 3.21 0.10; Ga -1.82 2.62 -0.72; O -2.98 1.76 0.42", "imaginary_wavenumber_cm⁻¹": 111, "over_the_lowest_site_eV": {"r²SCAN": 1.6, "HSE06": 1.9, "DD-PBE0": 1.99, "HSE06, relaxed": 1.94}, "prefactor_from_r²SCAN's_lowest_site_THz": {"100 °C": 1000.0, "200 °C": 730.0, "300 °C": 600.0, "400 °C": 530.0}, "share_of_the_network's_resistance_in_r²SCAN": {"100 °C": "22%", "400 °C": "26%"}}, {"step": "the film rearranges about the defect", "top": "a saddle", "sites": ["Ga3"], "O_moves_Å": 1.17, "film's_change": {"furthest_move": "O by 1.17 Å", "move_over_0.5_Å": "3 O and 1 Ga", "bonds_broken": "1 In–O and 1 Ga–O", "bonds_made": "1 In–O and 2 Ga–O"}, "moving_O's_metals": "Ga at 1.82 Å (4 O), Ga at 1.88 Å (5 O)", "imaginary_wavenumber_cm⁻¹": 141, "over_the_lowest_site_eV": {"r²SCAN": 1.39, "HSE06": 1.57, "DD-PBE0": 1.61, "HSE06, relaxed": 1.62}, "prefactor_from_r²SCAN's_lowest_site_THz": {"100 °C": 45.0, "200 °C": 34.0, "300 °C": 29.0, "400 °C": 26.0}, "share_of_the_network's_resistance_in_r²SCAN": {"100 °C": "7%", "400 °C": "18%"}, "sets_the_barrier_in": ["r²SCAN", "HSE06", "DD-PBE0", "HSE06, relaxed"]}, {"step": "O moves into the vacancy", "top": "a saddle", "sites": ["In2Ga2", "InGa2"], "O_moves_Å": 2.62, "film's_change": {"furthest_move": "O by 2.62 Å", "move_over_0.5_Å": "3 O", "bonds_broken": "1 In–O and 3 Ga–O", "bonds_made": "1 In–O and 1 Ga–O"}, "moving_O's_metals": "In at 1.99 Å (4 O), In at 2.28 Å (6 O)", "atoms_within_3.5_Å_of_the_moving_O_xyz": "O 0.00 0.00 0.00; In -1.90 -0.13 -0.55; In 0.11 0.82 2.12; Ga 1.45 -1.52 1.44; O 2.10 0.26 1.49; Ga 1.20 -1.60 -1.66; O -0.09 -1.36 2.41; O 1.42 -2.54 -0.03; O 1.03 2.83 -0.69; O -0.08 -1.08 -2.91; O -1.94 0.92 2.58; O -2.87 -1.89 -0.09", "imaginary_wavenumber_cm⁻¹": 107, "over_the_lowest_site_eV": {"r²SCAN": 1.51, "HSE06": 1.6, "DD-PBE0": 1.61, "HSE06, relaxed": 1.67}, "prefactor_from_r²SCAN's_lowest_site_THz": {"100 °C": 0.67, "200 °C": 0.63, "300 °C": 0.62, "400 °C": 0.61}, "share_of_the_network's_resistance_in_r²SCAN": {"100 °C": "0%", "400 °C": "0%"}, "sets_the_barrier_in": ["HISS"]}], "long-range_barrier_eV": {"r²SCAN": 1.39, "HSE06": 1.56, "DD-PBE0": 1.61, "HISS": 1.73, "HSE06, relaxed": 1.62}, "its_range_across_methods": {"eV": 0.35, "percent_of_their_mean": 22}, "that_barrier_plus_the_lowest_site's_formation_energy_eV": {"r²SCAN": 3.83, "HSE06": 4.11, "DD-PBE0": 5.07, "HISS": 5.21, "HSE06, relaxed": 4.16}, "plainly_relaxed_vacancies_over_the_lowest_site_in_r²SCAN_eV": {"least": 0.46, "median": 1.52}, "level_(+2/0)_between_the_lowest_forms,_from_the_conduction_edge_eV": {"r²SCAN": 0.16, "HSE06": -0.05, "DD-PBE0": -0.49, "HISS": -0.4, "HSE06, relaxed": -0.05}, "diffusivity": {"100 °C": {"log10_of_D_in_cm²/s": {"r²SCAN": -20.1, "HSE06": -22.0, "DD-PBE0": -22.4, "HISS": -24.9, "HSE06, relaxed": -22.7}, "range_in_decades": 4.8, "log10_of_D_at_the_edge": {"r²SCAN": -20.1, "HSE06": -23.4, "DD-PBE0": -35.7, "HISS": -35.6, "HSE06, relaxed": -23.9}}, "200 °C": {"log10_of_D_in_cm²/s": {"HSE06": -17.7, "DD-PBE0": -18.0, "HISS": -19.9, "HSE06, relaxed": -18.2}, "range_in_decades": 3.9, "log10_of_D_at_the_edge": {"HSE06": -18.8, "DD-PBE0": -28.5, "HISS": -28.3, "HSE06, relaxed": -19.2}}, "300 °C": {"log10_of_D_in_cm²/s": {"r²SCAN": -13.4, "HSE06": -14.9, "HSE06, relaxed": -15.2}, "range_in_decades": 3.2, "log10_of_D_at_the_edge": {"r²SCAN": -13.4}}, "400 °C": {"log10_of_D_in_cm²/s": {"r²SCAN": -11.6, "HSE06": -12.8, "DD-PBE0": -13.1, "HISS": -14.3, "HSE06, relaxed": -13.1}, "range_in_decades": 2.8, "log10_of_D_at_the_edge": {"r²SCAN": -11.6, "HSE06": -13.6, "DD-PBE0": -20.3, "HISS": -20.1, "HSE06, relaxed": -13.8}}}, "Arrhenius_fit_of_D": {"activation_energy_eV": {"r²SCAN": 1.41, "HSE06": 1.52, "DD-PBE0": 1.55, "HISS": 1.75, "HSE06, relaxed": 1.59}, "log10_of_D0_in_cm²/s": {"r²SCAN": -1.0, "HSE06": -1.5, "DD-PBE0": -1.5, "HISS": -1.2, "HSE06, relaxed": -1.2}}, "notes": ["The defect was undone at 65 minima of charge +2, and gains of up to 0.15 eV were added back at 18 of all 542. Without that, r²SCAN's barrier in the search would be 1.54 eV and not 1.39."], "run_times": ["rough r²SCAN relaxations of a search, in our DFT code, 246 runs (180 atoms): 65 to 2,754 s each on 4 vCPUs (AMD EPYC, Intel Xeon).", "rough r²SCAN searches for saddles, from guesses or nudged elastic bands, with their descents, in our DFT code, 465 runs (179 atoms): 130 to 4,815 s each on 4 vCPUs (AMD EPYC, Intel Xeon).", "rough r²SCAN searches for saddles, from guesses or nudged elastic bands, with their descents, in our DFT code, 15 runs (179 atoms): 36 to 68 s each on one H200.", "rough r²SCAN relaxations of a search, in our DFT code, 17 runs (180 atoms): 8 to 26 s each on one H200.", "rough r²SCAN relaxations of a search, in our DFT code (180 atoms): 9 s on one H100.", "rough r²SCAN nudged elastic bands with twice the images, and their saddles and descents, in our DFT code, 4 runs (179 atoms): 1,307 to 2,495 s each on 8 vCPUs (Intel Xeon).", "r²SCAN relaxation and single point, in our DFT code, 7 runs (179 atoms): 179 to 746 s each on 8 vCPUs (AMD EPYC, Intel Xeon).", "single points in HSE06, DD-PBE0, HISS, with the search for lower states, in our DFT code, 19 runs (179 atoms): 41 to 74 s each on one H100.", "HSE06 relaxation and single point, in our DFT code, 7 runs (179 atoms): 23 to 37 s each on one H100.", "the whole cell's rough r²SCAN force constants, by finite differences, in our DFT code, 19 runs (179 atoms): 137 to 196 s each on one H100.", "r²SCAN saddle search and single point, in our DFT code, 12 runs (179 atoms): 204 to 495 s each on 8 vCPUs (AMD EPYC, Intel Xeon).", "HSE06 saddle search and single point, in our DFT code, 12 runs (179 atoms): 31 to 37 s each on one H100.", "the molecule O₂ in each method, in our DFT code (2 atoms): 44 s on one H200."]}